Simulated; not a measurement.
{"series": "Mn at the Σ3 (111)[1-10] symmetric tilt boundary of fcc metals", "what_changes": "the host", "about": "These values are gathered from the members' own records, and the series may have further members that aren't given here. A pair of members is compared in the methods that have both. The methods disagree on it if two put it in opposite orders, each by more than any stated margin, and it's otherwise too close to tell if one is within that margin. Signs are counted likewise. A percentage is null where the mean size is within the margin. Agreement between methods doesn't show that they're right.", "quantities": [{"quantity": "segregation energy, in eV: the guest's lowest form at the boundary less its lowest in the bulk, so negative where it's bound", "methods_and_checks": ["r²SCAN relaxations, from a learned potential's search, with the other methods as single points on those structures, scaled to their own lattices. They're at 0 K, with one guest in a small periodic cell. In our tests on 14 cases in metals, twice the area moved the lowest segregation energy by 0.04 eV on average (6% of the mean size, and at most 0.20 eV), and the change in the work of separation by 0.05 eV on average (5% of the mean size, and at most 0.39 eV). Harder searches on other potentials found a form over 0.05 eV lower, in the bulk or at the boundary, in none of 40 random cases, and on the faces in 1 of 40. This sort missed its lab check, of segregation energies in metals. Differences between guests' enthalpies in one metal were off by 0.43 eV, or 139% of their measured size. The median of three of our higher-energy boundaries stood for a polycrystal. Ours is the lowest site's energy at 0 K, while a measurement is made hot, and averages over many sites."], "members": [{"member": "Cu", "r²SCAN": 0.02, "PBEsol": 0.02, "RPBE": 0.02}, {"member": "Rh", "PBEsol": -0.06, "RPBE": -0.06}, {"member": "Ir", "r²SCAN": -0.14, "PBEsol": -0.1, "RPBE": -0.1}]}, {"quantity": "change in the ideal work of separation, in eV for each guest, when the boundary is parted into two free faces, with the guest in its lowest form on or just under either face", "methods_and_checks": ["r²SCAN relaxations, from a learned potential's search, with the other methods as single points on those structures, scaled to their own lattices. They're at 0 K, with one guest in a small periodic cell. In our tests on 14 cases in metals, twice the area moved the lowest segregation energy by 0.04 eV on average (6% of the mean size, and at most 0.20 eV), and the change in the work of separation by 0.05 eV on average (5% of the mean size, and at most 0.39 eV). Harder searches on other potentials found a form over 0.05 eV lower, in the bulk or at the boundary, in none of 40 random cases, and on the faces in 1 of 40. This sort passed its lab check, of the sign of a guest's effect on cohesion in metals. Most of those measurements are loose, and the size of the change is unchecked."], "members": [{"member": "Cu", "r²SCAN": -0.16}, {"member": "Rh", "note": "In r²SCAN, on the faces, the cell without the guest is magnetic, which may be an artefact.", "r²SCAN": -0.2}, {"member": "Ir", "r²SCAN": -0.18, "PBEsol": -0.13}]}]}